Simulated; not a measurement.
{"formula": "Fr2YInI6", "space_group": "Fm-3m", "property": "effective masses", "method": {"name": "r²SCAN+rVV10 without spin–orbit coupling or phonons, as the bare bands' conductivity masses, averaged over each edge's carriers at 300 K", "program": "The DFT code and BoltzTraP2 26.3.1", "known_error": "In our tests against HSE06 with spin–orbit coupling, r²SCAN's mean masses were 8% off for the electrons of 12 semiconductors and 13% off for the holes of nine, which were mostly too light."}, "notes": ["The distance to the next band is the least at one k-point, among the states within 0.1 eV of the edge.", "Spin–orbit coupling on its heavy atoms can change the masses markedly.", "The remaining notes are on the crystal's structure and ground state.", "Nearly all the compounds of Fr from which the hull is built are copies of like elements' compounds, so a missing competing phase is likelier than usual.", "The gap of a halide in r²SCAN+rVV10 is typically 25 to 35% too narrow, by our tests."], "values": {"electron_mass_mₑ": 0.96, "electron_density_of_states_mass_mₑ": 2.1, "effective_density_of_conduction_states_at_300_K_per_cm3": 7.8e+19, "conduction_bottom_at": "L", "distance_to_the_next_conduction_band_eV": 0.09, "hole_mass_mₑ": 0.54, "hole_density_of_states_mass_mₑ": 1.3, "effective_density_of_valence_states_at_300_K_per_cm3": 3.6e+19, "valence_top_at": "L", "distance_to_the_next_valence_band_eV": 1.25}, "structure": {"cell": {"a": 12.507}, "sites": [["Fr", "8c", 0.25, 0.25, 0.25], ["Y", "4a", 0, 0, 0], ["In", "4b", 0.5, 0.5, 0.5], ["I", "24e", 0.2399, 0, 0]], "relaxed_in": "r²SCAN+rVV10", "starting_structure": "a guess, made by putting other elements into another crystal's structure, with its cell estimated from like compounds, by learned potentials and a fit to DFT's volumes"}, "ground_state": {"method": "r²SCAN+rVV10", "program": "dft", "energy_above_hull_meV_per_atom": 45, "magnetic_order": "none"}, "run_times": {"this_property": ["r²SCAN+rVV10 single point with band energies, 2 runs (10 atoms, 3×3×3 k-mesh): 37 s (bands at 10 k-points) and 49 s (bands at 22 k-points) on 4 vCPUs (Intel Xeon).", "r²SCAN+rVV10 single point with band energies, 4 runs (10 atoms, 3×3×3 k-mesh): from 25 s (bands at 73 k-points) to 2.0 min (bands at 320 k-points) on 16 vCPUs (Intel Xeon), summing to 4.9 min.", "BoltzTraP2, band interpolation and Boltzmann transport (10 atoms, 4 bands, 200 irreducible k-points): 4 s on 4 vCPUs (Intel Xeon).", "Together these used 84 vCPU-minutes."]}}